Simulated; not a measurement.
{"subject": "Diffusion of Ru along the coincidence interface of Cu(111) with β-Si3N4(0001)", "series": ["Solutes and the host's own atoms diffusing along the coincidence interface of Cu(111) with β-Si3N4(0001), in which the moving element changes", "Diffusion of Ru along interfaces of Cu (fcc), in which the liner or cap changes"], "method": "Plane-wave PAW r²SCAN, at a cutoff of 510 eV, with no spin–orbit coupling, zero-point energy, tunnelling or entropy. The periodic cell has 116 sites and one defect, 7.6 Å from its images. Its size is fixed, as are the atoms at its second interface, 14.0 Å away through the Cu and 11.9 Å on the other side. The perfect crystal's cell has 108 sites, and meshes that are about as dense. A learned potential proposed the defect's forms and the hops between them, some of several atoms at once, from 4.5 Å into the Cu, where heights are negative, to 1.0 Å beyond the interface. The guest wasn't tried on the sites of the Si3N4 or inside that, where it may lie lower. An optimiser of ours then relaxed on r²SCAN's forces the forms that might be lowest, and the forms and saddles of the lowest routes, aiming at 0.03 eV/Å, on 6 k-points and with a Gaussian smearing of 0.25 eV. It passed by those of the host's hops that the potential, corrected by the case's DFT results, put about 0.3 eV or more under their route's top. Hops in which atoms pass from site to site in a ring round the cell were left out. Each relaxed hop was traced from end to end, in steps that move no atom by more than about 1 Å, so a short one may have no points but its ends and its top. No frequencies were calculated. Each energy is a single point on 42 k-points, with a search for lower electronic states, extrapolated from a smearing of 0.15 eV. There the program solves a few k-points and interpolates to the rest, and the search's trials take a coarser mesh. The other methods are such single points on r²SCAN's deciding structures, on 42 k-points, scaled to their own volume of Cu: PBEsol (480 eV, lengths × 0.9964) and RPBE (480 eV, lengths × 1.0269). Lengths, charges and moments are r²SCAN's. A route is a chain of hops that carries Ru on without end, at least partly along the named direction, and its migration barrier is its highest point over that defect's lowest form. A guest and its vacancy or extra atom travel together, within about half the cell's width, so routes on which they part are left out. Each activation energy counts from the lowest state in its own cell, so where the interface binds the mover it can have a higher one than the crystal and still carry more. An activation energy adds the cost of forming that defect from the lowest state of Ru in the same cell, with the host's atoms taken from or given to the perfect crystal.", "known_errors": "In random cases without a gap, a second search, twice as hard and on another potential, changed the easiest direction's value by 0.03 eV on average (2% of the mean value), and by over 0.1 eV in 4 of 32, and the other direction's by 0.02 eV on average (1% of the mean value), and by over 0.1 eV in 3 of 32. In tests, mostly of metals' grain boundaries, a new search in a cell of about twice the area changed the easiest direction's value by 0.15 eV on average (8% of the mean value), and by over 0.1 eV in 7 of 12, and the other direction's by 0.13 eV on average (6% of the mean value), and by over 0.1 eV in 3 of 11. One ordered boundary or interface at 0 K isn't a real one, which is more disordered and has many routes.", "lab_check": "This sort missed its lab check, of activation energies along wires' interfaces. Differences between liners or caps were off by 0.39 eV, or 128% of their measured size. Real liners and caps are often amorphous, and ours are crystals.", "clean_interface": {"method": "r²SCAN", "surface_cells_of_wire_and_partner": [9, 1], "angle_between_their_shortest_lattice_vectors_deg": 0.0, "wire_strain_percent": 0, "partner_principal_strains_percent": [-0.3, -0.3], "wire_thickness_A": 14.0, "partner_thickness_A": 11.8, "wire_atoms_in_a_full_layer": 9, "wire_atoms_added_at_the_interface": -3, "wires_outer_layers": [{"atoms": 6, "spacing_from_the_partners_first_layer_A": 1.36}], "pairs_across_the_interface": {"Cu-N": {"shortest_A": 2.0, "within_2.44_A": {"pairs_per_nm2": 12.0, "mean_A": 2.01}}, "Cu-Si": {"shortest_A": 2.43, "within_2.92_A": {"pairs_per_nm2": 12.0, "mean_A": 2.51}}}, "work_of_parting_one_layer_within_the_wire_J_m2": 2.68, "found_by": "learned potentials' searches over translations and the number of the wire's atoms, with the lowest forms relaxed in r²SCAN. The orientation and termination were chosen, and the interface was kept sharp."}, "doubts": ["Some of these results are doubtful; see the notes after them."], "in_the_perfect_crystal": [{"defect": "Ru on a site", "searched": {"PET-MAD": {"starts": 5, "forms": 1}, "r²SCAN": {"forms": 1}}, "forms": [{"form": "A", "Ru": {"neighbours_A": {"Cu": [2.55, 2.55, 2.55, 2.55, 2.55, 2.56, 2.56, 2.56, 2.56, 2.56, 2.56, 2.56]}, "next_atom_beyond_those_A": 3.58, "Voronoi_volume_A3": 11.8, "from_the_nearest_Cu_site_A": 0.0, "Bader_charge_e": -0.25, "moment_muB": -0.0}, "over_the_lowest_form_eV": {"r²SCAN": 0.0}}], "lowest_form_over_the_lowest_state_of_Ru_here_eV": {"r²SCAN": 0.0, "PBEsol": 0.0, "RPBE": 0.0}}, {"defect": "Ru in place of Cu, with one Cu vacancy", "searched": {"PET-MAD": {"starts": 20, "forms": 6, "paths": 9}, "r²SCAN": {"forms": 6, "paths": 1}}, "forms": [{"form": "A", "Ru": {"neighbours_A": {"Cu": [2.54, 2.55, 2.55, 2.55, 2.55, 2.55, 2.56, 2.56, 2.56, 2.56, 2.56, 2.56]}, "next_atom_beyond_those_A": 3.56, "Voronoi_volume_A3": 11.8, "from_the_nearest_Cu_site_A": 0.02, "Bader_charge_e": -0.25, "moment_muB": -0.0}, "emptiest_Cu_site_before_it_was_emptied": {"neighbours_A": {"Cu": [2.53, 2.53, 2.53, 2.53, 2.53, 2.53, 2.53, 2.53, 2.53, 2.53, 2.53, 2.53]}, "next_atom_beyond_those_A": 3.58, "Voronoi_volume_A3": 11.4}, "nearest_atom_to_that_site_now_A": 2.48, "Ru_to_that_A": 4.36, "over_the_lowest_form_eV": {"r²SCAN": 0.0}}, {"form": "B", "Ru": {"neighbours_A": {"Cu": [2.55, 2.55, 2.55, 2.56, 2.56, 2.56, 2.56, 2.56, 2.56, 2.56, 2.56, 2.56]}, "next_atom_beyond_those_A": 3.57, "Voronoi_volume_A3": 11.8, "from_the_nearest_Cu_site_A": 0.01, "Bader_charge_e": -0.26, "moment_muB": -0.0}, "emptiest_Cu_site_before_it_was_emptied": {"neighbours_A": {"Cu": [2.53, 2.53, 2.53, 2.53, 2.53, 2.53, 2.53, 2.53, 2.53, 2.53, 2.53, 2.53]}, "next_atom_beyond_those_A": 3.58, "Voronoi_volume_A3": 11.4}, "nearest_atom_to_that_site_now_A": 2.49, "Ru_to_that_A": 5.65, "over_the_lowest_form_eV": {"r²SCAN": 0.05}}, {"form": "C", "Ru": {"neighbours_A": {"Cu": [2.55, 2.55, 2.55, 2.55, 2.56, 2.56, 2.56, 2.56, 2.56, 2.56, 2.56, 2.58]}, "next_atom_beyond_those_A": 3.57, "Voronoi_volume_A3": 11.8, "from_the_nearest_Cu_site_A": 0.01, "Bader_charge_e": -0.25, "moment_muB": 0.0}, "emptiest_Cu_site_before_it_was_emptied": {"neighbours_A": {"Cu": [2.53, 2.53, 2.53, 2.53, 2.53, 2.53, 2.53, 2.53, 2.53, 2.53, 2.53, 2.53]}, "next_atom_beyond_those_A": 3.58, "Voronoi_volume_A3": 11.4}, "nearest_atom_to_that_site_now_A": 2.46, "Ru_to_that_A": 5.04, "over_the_lowest_form_eV": {"r²SCAN": 0.09}}, {"form": "D", "Ru": {"neighbours_A": {"Cu": [2.52, 2.52, 2.52, 2.52, 2.55, 2.55, 2.57, 2.57, 2.58, 2.58, 2.58]}, "next_atom_beyond_those_A": 3.49, "Voronoi_volume_A3": 12.7, "from_the_nearest_Cu_site_A": 0.06, "Bader_charge_e": -0.23, "moment_muB": -0.0}, "emptiest_Cu_site_before_it_was_emptied": {"neighbours_A": {"Cu": [2.53, 2.53, 2.53, 2.53, 2.53, 2.53, 2.53, 2.53, 2.53, 2.53, 2.53, 2.53]}, "next_atom_beyond_those_A": 3.58, "Voronoi_volume_A3": 11.4}, "nearest_atom_to_that_site_now_A": 2.46, "Ru_to_that_A": 2.46, "over_the_lowest_form_eV": {"r²SCAN": 0.13}}], "lowest_form_over_the_lowest_state_of_Ru_here_eV": {"r²SCAN": 1.13, "PBEsol": 1.23, "RPBE": 0.98}, "main_hops": [{"hop": 1, "between_forms": ["D", "D"], "atoms_that_move_A": [["Ru", 2.4]], "Ru_at_the_top": {"neighbours_A": {"Cu": [2.41, 2.41, 2.41, 2.41, 2.73, 2.73, 2.73, 2.73]}, "next_atom_beyond_those_A": 3.28, "Voronoi_volume_A3": 14.8, "Bader_charge_e": -0.04, "moment_muB": 1.37}, "top_over_its_two_ends_eV": {"r²SCAN": [1.14, 1.14]}, "top_over_the_lowest_form_eV": {"r²SCAN": 1.26}}], "lowest_route_in_any_direction": {"hops_in_a_repeat": 5, "repeat_A": 2.53, "highest_hop": 1, "migration_barrier_eV": {"r²SCAN": 1.26, "PBEsol": 1.33, "RPBE": 1.22}}}, {"defect": "Ru as an interstitial, or on a site beside an interstitial Cu atom", "not_calculated": "The learned potential put this defect's forms, and any routes that it found, over 1 eV above another's."}], "at_the_interface": [{"defect": "Ru on a site", "searched": {"PET-MAD": {"starts": 21, "forms": 5}, "r²SCAN": {"forms": 3}}, "forms": [{"form": "A", "Ru": {"height_A": -0.71, "neighbours_A": {"N": [2.05], "Si": [2.43], "Cu": [2.47, 2.52, 2.54, 2.55, 2.56, 2.59, 2.61]}, "next_atom_beyond_those_A": 2.87, "Voronoi_volume_A3": 12.6, "from_the_nearest_Cu_site_A": 0.1, "Bader_charge_e": -0.13, "moment_muB": 0.0}, "over_the_lowest_form_eV": {"r²SCAN": 0.0}}], "lowest_form_over_the_lowest_state_of_Ru_here_eV": {"r²SCAN": 0.0, "PBEsol": 0.0, "RPBE": 0.0}}, {"defect": "Ru in place of Cu, with one Cu vacancy", "searched": {"PET-MAD": {"starts": 102, "forms": 70, "paths": 205}, "r²SCAN": {"forms": 13, "paths": 10, "further_tops_looked_at": 9}}, "forms": [{"form": "A", "Ru": {"height_A": -0.7, "neighbours_A": {"N": [2.05]}, "next_atom_beyond_those_A": 2.47, "Voronoi_volume_A3": 12.8, "from_the_nearest_Cu_site_A": 0.14, "Bader_charge_e": -0.07, "moment_muB": 0.0}, "emptiest_Cu_site_before_it_was_emptied": {"height_A": -0.68, "neighbours_A": {"N": [2.01]}, "next_atom_beyond_those_A": 2.46, "Voronoi_volume_A3": 12.8}, "nearest_atom_to_that_site_now_A": 2.12, "Ru_to_that_A": 4.31, "over_the_lowest_form_eV": {"r²SCAN": 0.0}}, {"form": "B", "Ru": {"height_A": -0.71, "neighbours_A": {"N": [2.14], "Si": [2.42], "Cu": [2.44, 2.53, 2.55, 2.62, 2.64, 2.68]}, "next_atom_beyond_those_A": 2.92, "Voronoi_volume_A3": 13.7, "from_the_nearest_Cu_site_A": 0.27, "Bader_charge_e": -0.07, "moment_muB": 0.95}, "emptiest_Cu_site_before_it_was_emptied": {"height_A": -0.68, "neighbours_A": {"N": [2.01]}, "next_atom_beyond_those_A": 2.46, "Voronoi_volume_A3": 12.8}, "nearest_atom_to_that_site_now_A": 2.14, "Ru_to_that_A": 2.87, "over_the_lowest_form_eV": {"r²SCAN": 0.69}}, {"form": "C", "Ru": {"height_A": -0.26, "neighbours_A": {"N": [2.12, 2.38, 2.46], "Si": [2.47, 2.73], "Cu": [2.5, 2.63, 2.76, 2.81]}, "next_atom_beyond_those_A": 2.81, "Voronoi_volume_A3": 13.3, "from_the_nearest_Cu_site_A": 0.73, "Bader_charge_e": 0.2, "moment_muB": 0.0}, "emptiest_Cu_site_before_it_was_emptied": {"height_A": -0.68, "neighbours_A": {"N": [2.01]}, "next_atom_beyond_those_A": 2.46, "Voronoi_volume_A3": 12.8}, "nearest_atom_to_that_site_now_A": 2.0, "Ru_to_that_A": 2.14, "over_the_lowest_form_eV": {"r²SCAN": 0.92}}], "lowest_form_over_the_lowest_state_of_Ru_here_eV": {"r²SCAN": 0.69, "PBEsol": 0.79, "RPBE": 0.56}, "main_hops": [{"hop": 1, "between_forms": ["one that isn't listed", "one that isn't listed"], "atoms_that_move_A": [["Cu", 2.67]], "Cu_at_the_top": {"height_A": -0.58, "neighbours_A": {"N": [2.11], "Cu": [2.34, 2.47], "Si": [2.4]}, "next_atom_beyond_those_A": 2.72, "Voronoi_volume_A3": 15.4, "Bader_charge_e": 0.29, "moment_muB": -0.0}, "top_over_the_lowest_form_eV": {"r²SCAN": 1.61}}, {"hop": 2, "between_forms": ["C", "B"], "atoms_that_move_A": [["Ru", 2.34]], "Ru_at_the_top": {"height_A": -0.5, "neighbours_A": {"N": [2.2, 2.57, 2.83], "Cu": [2.49, 2.49, 2.52, 2.71, 2.82], "Si": [2.88]}, "next_atom_beyond_those_A": 2.96, "Voronoi_volume_A3": 14.8, "Bader_charge_e": 0.4, "moment_muB": 1.81}, "top_over_its_two_ends_eV": {"r²SCAN": [0.75, 0.99]}, "top_over_the_lowest_form_eV": {"r²SCAN": 1.68}}], "lowest_route_along_[-101]": {"hops_in_a_repeat": 16, "repeat_A": {"[-101]": 3.79, "[1-21]": 6.57}, "highest_hop": 2, "migration_barrier_eV": {"r²SCAN": 1.68, "PBEsol": 1.86, "RPBE": 1.87}}, "lowest_route_along_[1-21]": {"hops_in_a_repeat": 16, "repeat_A": {"[-101]": 3.79, "[1-21]": 6.57}, "highest_hop": 2, "migration_barrier_eV": {"r²SCAN": 1.68, "PBEsol": 1.86, "RPBE": 1.87}}}, {"defect": "Ru as an interstitial, or on a site beside an interstitial Cu atom", "searched": {"PET-MAD": {"starts": 182, "forms": 34, "paths": 429}, "r²SCAN": {"forms": 8, "paths": 9, "further_tops_looked_at": 8}}, "forms": [{"form": "A", "Ru": {"height_A": -0.7, "neighbours_A": {"N": [2.06], "Si": [2.44, 2.83], "Cu": [2.47, 2.53, 2.55, 2.56, 2.56, 2.59, 2.66]}, "next_atom_beyond_those_A": 3.16, "Voronoi_volume_A3": 12.7, "from_the_nearest_Cu_site_A": 0.16, "Bader_charge_e": -0.1, "moment_muB": 0.0}, "Cu_atom_farthest_off_a_site": {"height_A": -1.23, "neighbours_A": {"N": [2.05], "Si": [2.23], "Cu": [2.25, 2.3, 2.5, 2.51, 2.63]}, "next_atom_beyond_those_A": 2.71, "Voronoi_volume_A3": 11.9, "from_the_nearest_Cu_site_A": 1.85}, "Ru_to_that_A": 3.16, "host_atoms_well_off_their_sites": 1, "over_the_lowest_form_eV": {"r²SCAN": 0.0}}, {"form": "B", "Ru": {"height_A": -0.7, "neighbours_A": {"N": [2.06], "Si": [2.4], "Cu": [2.5, 2.55, 2.55, 2.56, 2.56, 2.62, 2.63]}, "next_atom_beyond_those_A": 2.91, "Voronoi_volume_A3": 12.6, "from_the_nearest_Cu_site_A": 0.05, "Bader_charge_e": -0.17, "moment_muB": 0.0}, "Cu_atom_farthest_off_a_site": {"height_A": -1.23, "neighbours_A": {"N": [1.99], "Cu": [2.23, 2.3], "Si": [2.31]}, "next_atom_beyond_those_A": 2.57, "Voronoi_volume_A3": 12.3, "from_the_nearest_Cu_site_A": 1.86}, "Ru_to_that_A": 3.04, "host_atoms_well_off_their_sites": 1, "over_the_lowest_form_eV": {"r²SCAN": 0.07}}, {"form": "C", "Ru": {"height_A": -0.74, "neighbours_A": {"N": [2.16], "Si": [2.43], "Cu": [2.51, 2.51, 2.57, 2.65, 2.68, 2.69, 2.72]}, "next_atom_beyond_those_A": 2.89, "Voronoi_volume_A3": 13.1, "from_the_nearest_Cu_site_A": 0.24, "Bader_charge_e": -0.07, "moment_muB": 0.31}, "Cu_atom_farthest_off_a_site": {"height_A": -1.16, "neighbours_A": {"N": [1.95], "Cu": [2.29, 2.31, 2.39, 2.74], "Si": [2.51, 2.59, 2.73], "Ru": [2.69]}, "next_atom_beyond_those_A": 3.04, "Voronoi_volume_A3": 12.8, "from_the_nearest_Cu_site_A": 2.08}, "Ru_to_that_A": 2.69, "host_atoms_well_off_their_sites": 1, "over_the_lowest_form_eV": {"r²SCAN": 0.35}}, {"form": "D", "Ru": {"height_A": -0.73, "neighbours_A": {"N": [2.01]}, "next_atom_beyond_those_A": 2.46, "Voronoi_volume_A3": 12.5, "from_the_nearest_Cu_site_A": 0.15, "Bader_charge_e": -0.0, "moment_muB": 0.49}, "Cu_atom_farthest_off_a_site": {"height_A": -1.29, "neighbours_A": {"Si": [2.2], "Cu": [2.28, 2.32, 2.34, 2.38, 2.44, 2.53], "N": [2.37, 2.76], "Ru": [2.69]}, "next_atom_beyond_those_A": 3.15, "Voronoi_volume_A3": 11.8, "from_the_nearest_Cu_site_A": 2.03}, "Ru_to_that_A": 2.69, "host_atoms_well_off_their_sites": 2, "over_the_lowest_form_eV": {"r²SCAN": 1.78}}], "lowest_form_over_the_lowest_state_of_Ru_here_eV": {"r²SCAN": 0.43, "PBEsol": 0.45, "RPBE": 0.25}, "main_hops": [{"hop": 1, "between_forms": ["B", "B"], "atoms_that_move_A": [["Cu", 3.03], ["Cu", 2.95], ["Ru", 2.61]], "Ru_at_the_top": {"height_A": -0.8, "neighbours_A": {"N": [2.04]}, "next_atom_beyond_those_A": 2.46, "Voronoi_volume_A3": 14.4, "Bader_charge_e": 0.08, "moment_muB": 0.81}, "top_over_its_two_ends_eV": {"r²SCAN": [2.09, 2.09]}, "top_over_the_lowest_form_eV": {"r²SCAN": 2.16}}, {"hop": 2, "between_forms": ["one that isn't listed", "C"], "atoms_that_move_A": [["Cu", 3.35], ["Ru", 1.81]], "Ru_at_the_top": {"height_A": -0.81, "neighbours_A": {"N": [2.15, 2.27], "Si": [2.39, 2.42], "Cu": [2.41, 2.43, 2.65, 2.74]}, "next_atom_beyond_those_A": 2.77, "Voronoi_volume_A3": 13.5, "Bader_charge_e": 0.03, "moment_muB": 0.0}, "top_over_the_lowest_form_eV": {"r²SCAN": 2.27}}, {"hop": 3, "between_forms": ["D", "C"], "atoms_that_move_A": [["Ru", 2.7], ["Cu", 2.63], ["Cu", 1.28]], "Ru_at_the_top": {"height_A": -0.96, "neighbours_A": {"N": [1.95]}, "next_atom_beyond_those_A": 2.43, "Voronoi_volume_A3": 13.2, "Bader_charge_e": 0.16, "moment_muB": 0.65}, "top_over_its_two_ends_eV": {"r²SCAN": [0.5, 1.93]}, "top_over_the_lowest_form_eV": {"r²SCAN": 2.28}}], "lowest_route_along_[-101]": {"hops_in_a_repeat": 9, "repeat_A": {"[-101]": 7.59, "[1-21]": 0.0}, "highest_hop": 3, "migration_barrier_eV": {"r²SCAN": 2.28, "PBEsol": 2.35, "RPBE": 1.93}}, "lowest_route_along_[1-21]": {"hops_in_a_repeat": 9, "repeat_A": {"[-101]": 3.79, "[1-21]": 6.57}, "highest_hop": 3, "migration_barrier_eV": {"r²SCAN": 2.28, "PBEsol": 2.35, "RPBE": 1.93}}}], "result": {"in the perfect crystal": {"carried_in_r²SCAN_by": "Ru in place of Cu, with one Cu vacancy", "activation_energy_eV": {"r²SCAN": 2.39, "PBEsol": 2.56, "RPBE": 2.2}}, "along [-101]": {"carried_in_r²SCAN_by": "Ru in place of Cu, with one Cu vacancy", "activation_energy_eV": {"r²SCAN": 2.37, "PBEsol": 2.65, "RPBE": 2.17}}, "along [1-21]": {"carried_in_r²SCAN_by": "Ru in place of Cu, with one Cu vacancy", "activation_energy_eV": {"r²SCAN": 2.37, "PBEsol": 2.65, "RPBE": 2.17}}, "segregation_energy_eV_negative_if_bound": {"r²SCAN": -0.43, "PBEsol": -0.42, "RPBE": -0.38}, "easiest_top_over_the_lowest_state_in_the_perfect_crystal_eV": {"r²SCAN": 1.94, "PBEsol": 2.23, "RPBE": 1.79}, "easiest_direction_less_the_perfect_crystal_eV": {"r²SCAN": -0.02, "PBEsol": 0.09, "RPBE": -0.03}, "agreement": "In PBEsol the activation energy is higher along the interface. In r²SCAN and RPBE the difference is within 0.05 eV of zero. They span 0.12 eV, or 133% of the largest.", "with_the_segregation_energy_counted": {"about": "That difference plus the segregation energy is the change in the activation energy of the flux of Ru, while it's dilute and in equilibrium with the perfect crystal. A strongly bound one soon fills its sites, and then gains less.", "easiest_direction_less_the_perfect_crystal_eV": {"r²SCAN": -0.45, "PBEsol": -0.33, "RPBE": -0.41}, "agreement": "The methods agree on the sign. In r²SCAN, PBEsol and RPBE that flux has a lower activation energy along the interface. They span 0.12 eV, or 27% of the largest."}, "log10_rates": {"about": "The common logarithm of (kT/h) exp(−E/kT), per second, with that activation energy as E. The prefactor is assumed, and entropies and correlation are left out, so it may be off by a few powers of ten.", "at_100_C": {"easiest direction": {"r²SCAN": -19.1, "PBEsol": -22.9, "RPBE": -16.4, "spread": 6.5}, "perfect crystal": {"r²SCAN": -19.4, "PBEsol": -21.7, "RPBE": -16.8, "spread": 4.9}}, "at_400_C": {"easiest direction": {"r²SCAN": -4.6, "PBEsol": -6.7, "RPBE": -3.1, "spread": 3.6}, "perfect crystal": {"r²SCAN": -4.7, "PBEsol": -6.0, "RPBE": -3.3, "spread": 2.7}}}}, "structures": {"of": "Ru in place of Cu, with one Cu vacancy, at the interface, relaxed in r²SCAN", "cell_A": [[7.5849, 0.0, 0.0], [-3.7924, 6.5687, 0.0], [0.0, 0.0, 25.8632]], "interface_at_z_A": 12.93, "symbols": "Si Si Si N N N N Si Si Si N N N N Cu Cu Cu Cu Cu Cu Cu Cu Cu Si Si Si N N N N Si Si Si N N N N Si Si Si N N N N Si Si Si N N N N Si Si Si N N N N Si Si Si N N N N Cu Cu Cu Cu Cu Cu Cu Cu Cu Cu Cu Cu Cu Cu Cu Cu Cu Cu Cu Cu Cu Cu Cu Cu Cu Cu Cu Cu Cu Cu Cu Cu Cu Cu Cu Cu Cu Cu Cu Cu Cu Cu Cu Cu Cu Cu Cu Cu Cu Ru", "lowest_form_A": [[0.22, 2.67, 22.4], [1.38, 5.42, 22.4], [-1.58, 5.06, 22.4], [0.01, 4.39, 22.44], [6.22, 1.98, 22.35], [2.78, 4.4, 22.35], [2.4, 0.21, 22.35], [3.6, 3.95, 23.8], [2.38, 1.15, 23.8], [5.42, 1.49, 23.8], [3.8, 2.2, 23.8], [-2.41, 4.61, 23.84], [1.02, 2.18, 23.84], [1.41, 6.37, 23.84], [2.53, 3.04, 25.83], [1.3, 5.21, 25.47], [3.7, 0.68, 25.83], [5.16, 2.87, 25.83], [3.75, 5.14, 25.85], [6.37, 0.77, 25.85], [0.07, 2.86, 25.47], [-1.35, 5.09, 25.47], [1.28, 0.68, 25.85], [0.19, 2.64, 13.6], [1.41, 5.54, 13.58], [-1.6, 5.0, 13.6], [0.04, 4.39, 13.42], [6.13, 2.11, 13.72], [2.78, 4.53, 13.67], [2.4, 0.17, 13.6], [3.57, 3.96, 15.06], [2.38, 1.16, 15.05], [5.3, 1.54, 15.13], [3.73, 2.23, 15.01], [-2.39, 4.6, 15.11], [0.97, 2.17, 15.08], [1.33, 6.4, 15.13], [0.17, 2.68, 16.54], [1.38, 5.43, 16.55], [-1.59, 5.08, 16.55], [-0.0, 4.39, 16.52], [6.17, 1.98, 16.57], [2.79, 4.43, 16.55], [2.37, 0.24, 16.53], [3.59, 3.92, 18.0], [2.39, 1.17, 17.99], [5.36, 1.52, 18.02], [3.78, 2.2, 18.0], [-2.41, 4.62, 18.01], [0.99, 2.18, 18.0], [1.39, 6.36, 18.02], [0.2, 2.68, 19.47], [1.38, 5.42, 19.47], [-1.59, 5.08, 19.47], [-0.0, 4.39, 19.47], [6.2, 1.97, 19.46], [2.79, 4.41, 19.46], [2.38, 0.23, 19.45], [3.6, 3.92, 20.9], [2.4, 1.17, 20.9], [5.38, 1.51, 20.91], [3.79, 2.2, 20.94], [-2.41, 4.62, 20.93], [1.0, 2.19, 20.92], [1.4, 6.36, 20.93], [3.81, 2.19, 1.98], [2.51, 4.41, 1.97], [1.27, 6.56, 1.95], [-1.2, 2.21, 1.96], [-2.5, 4.38, 1.95], [0.02, 0.0, 2.01], [1.28, 2.2, 1.96], [0.02, 4.38, 1.68], [-1.25, 6.52, 1.96], [5.1, 1.46, 4.01], [3.82, 3.66, 4.01], [2.55, 5.83, 4.04], [0.04, 1.47, 4.03], [-1.22, 3.66, 3.98], [-2.5, 5.83, 4.04], [2.55, 1.44, 4.01], [1.28, 3.66, 3.99], [0.03, 5.82, 3.99], [0.04, 2.92, 6.08], [-1.22, 5.1, 6.08], [1.3, 0.73, 6.09], [2.57, 2.91, 6.05], [1.3, 5.1, 6.09], [3.84, 0.72, 6.07], [5.1, 2.92, 6.06], [3.83, 5.1, 6.09], [6.36, 0.72, 6.08], [1.32, 2.18, 8.12], [0.05, 4.37, 8.17], [2.57, -0.02, 8.15], [3.85, 2.18, 8.13], [2.58, 4.36, 8.13], [5.11, 0.0, 8.14], [6.36, 2.18, 8.13], [-2.48, 4.38, 8.14], [0.05, -0.01, 8.14], [2.6, 1.47, 10.18], [1.32, 3.61, 10.21], [0.08, 5.82, 10.21], [5.09, 1.46, 10.24], [3.86, 3.64, 10.21], [2.57, 5.78, 10.17], [0.06, 1.48, 10.15], [-1.21, 3.67, 10.2], [-2.47, 5.85, 10.26], [5.16, 3.04, 12.27], [3.91, 5.08, 12.22], [1.26, 1.01, 12.22], [3.78, 0.67, 12.25], [6.34, 0.71, 12.23]], "top_of_the_easiest_route_A": [[0.22, 2.67, 22.4], [1.38, 5.42, 22.4], [-1.58, 5.06, 22.4], [0.01, 4.39, 22.44], [6.22, 1.98, 22.35], [2.78, 4.4, 22.35], [2.4, 0.21, 22.35], [3.6, 3.95, 23.8], [2.38, 1.15, 23.8], [5.42, 1.49, 23.8], [3.8, 2.2, 23.8], [-2.41, 4.61, 23.84], [1.02, 2.18, 23.84], [1.41, 6.37, 23.84], [2.53, 3.04, 25.83], [1.3, 5.21, 25.47], [3.7, 0.68, 25.83], [5.16, 2.87, 25.83], [3.75, 5.14, 25.85], [6.37, 0.77, 25.85], [0.07, 2.86, 25.47], [-1.35, 5.09, 25.47], [1.28, 0.68, 25.85], [0.32, 2.69, 13.61], [1.48, 5.44, 13.59], [-1.58, 5.08, 13.58], [0.06, 4.42, 13.44], [6.29, 2.06, 13.64], [2.76, 4.32, 13.67], [2.37, 0.24, 13.62], [3.63, 3.92, 15.06], [2.41, 1.16, 15.08], [5.44, 1.51, 15.05], [3.83, 2.17, 14.93], [-2.36, 4.62, 15.09], [1.06, 2.22, 15.12], [1.45, 6.36, 15.09], [0.22, 2.68, 16.56], [1.44, 5.41, 16.54], [-1.55, 5.08, 16.55], [0.04, 4.4, 16.52], [6.22, 1.97, 16.54], [2.84, 4.39, 16.54], [2.41, 0.23, 16.55], [3.63, 3.91, 18.0], [2.42, 1.17, 18.0], [5.4, 1.51, 17.99], [3.82, 2.19, 17.97], [-2.38, 4.62, 18.0], [1.02, 2.18, 18.01], [1.44, 6.35, 18.0], [0.21, 2.67, 19.47], [1.41, 5.42, 19.46], [-1.56, 5.07, 19.47], [0.02, 4.39, 19.47], [6.22, 1.96, 19.45], [2.81, 4.4, 19.45], [2.4, 0.23, 19.46], [3.61, 3.92, 20.91], [2.41, 1.17, 20.91], [5.39, 1.5, 20.9], [3.8, 2.2, 20.93], [-2.4, 4.62, 20.92], [1.01, 2.19, 20.92], [1.42, 6.35, 20.92], [3.77, 2.2, 1.99], [2.47, 4.42, 1.96], [1.24, 6.57, 1.96], [-1.25, 2.21, 1.98], [-2.54, 4.38, 1.96], [-0.02, 0.01, 2.02], [1.24, 2.21, 1.95], [-0.02, 4.39, 1.68], [-1.29, 6.53, 1.97], [5.02, 1.47, 4.03], [3.74, 3.67, 4.02], [2.47, 5.85, 4.03], [-0.04, 1.48, 4.04], [-1.3, 3.67, 3.99], [-2.57, 5.84, 4.04], [2.47, 1.47, 4.03], [1.2, 3.67, 3.98], [-0.04, 5.83, 4.0], [-0.08, 2.95, 6.08], [-1.33, 5.12, 6.09], [1.19, 0.74, 6.1], [2.44, 2.94, 6.08], [1.19, 5.12, 6.1], [3.72, 0.74, 6.09], [4.98, 2.94, 6.08], [3.71, 5.13, 6.09], [6.25, 0.74, 6.1], [1.14, 2.21, 8.14], [-0.07, 4.42, 8.17], [2.42, 0.0, 8.15], [3.67, 2.2, 8.14], [2.44, 4.4, 8.19], [4.96, 0.03, 8.18], [6.21, 2.2, 8.14], [-2.65, 4.4, 8.12], [-0.1, 0.02, 8.18], [2.35, 1.45, 10.16], [1.15, 3.65, 10.25], [-0.1, 5.89, 10.28], [4.88, 1.52, 10.25], [3.67, 3.62, 10.28], [2.4, 5.84, 10.27], [-0.18, 1.51, 10.24], [-1.35, 3.72, 10.09], [-2.65, 5.84, 10.23], [6.0, 0.63, 12.24], [5.39, 3.18, 12.21], [3.85, 5.09, 12.26], [1.0, 0.85, 12.23], [3.3, 1.83, 12.43]]}, "notes_on_the_results": {"doubts": ["For Ru as an interstitial, or on a site beside an interstitial Cu atom, at the interface: its highest hop along [-101] moves 3 atoms at once, by 6.6 Å in all, in a cell only 7.6 Å wide, so its barrier may depend on that width.", "For Ru as an interstitial, or on a site beside an interstitial Cu atom, at the interface: its highest hop along [1-21] moves 3 atoms at once, by 6.6 Å in all, in a cell only 7.6 Å wide, so its barrier may depend on that width."]}, "run_times": ["search for forms and paths on the learned potential PET-MAD, 23 runs (107 to 117 atoms): 2 to 2,925 s each on 8 vCPUs (AMD EPYC, Intel Xeon).", "search for forms and paths on the learned potential PET-MAD, 2 runs (115 to 117 atoms): 1,016 to 3,985 s each on 16 vCPUs (AMD EPYC).", "force constants on the learned potential PET-MAD, from which DFT's optimiser starts, 40 runs (115 to 117 atoms): 32 to 114 s each on 8 vCPUs (AMD EPYC, Intel Xeon).", "r²SCAN relaxations of forms, paths and saddles in the DFT code, 9 runs (115 to 117 atoms): 360 to 4,606 s each on 8 vCPUs (AMD EPYC, AMD EPYC 9755, Intel Xeon).", "r²SCAN single point, with a search for lower electronic states, in the DFT code (116 atoms): 406 s on 16 vCPUs (AMD EPYC).", "PBEsol stresses of the perfect crystal, for its lattice, in the DFT code (1 atoms): 4 s on 16 vCPUs (AMD EPYC).", "PBEsol single point, with a search for lower electronic states, in the DFT code, 11 runs (107 to 117 atoms): 20 to 44 s each on one H100.", "RPBE stresses of the perfect crystal, for its lattice, in the DFT code (1 atoms): 5 s on 16 vCPUs (AMD EPYC).", "RPBE single point, with a search for lower electronic states, in the DFT code, 11 runs (107 to 117 atoms): 22 to 60 s each on one H100.", "r²SCAN relaxations of forms, paths and saddles in the DFT code, 45 runs (115 to 117 atoms): 10 to 302 s each on one H100.", "r²SCAN single point, with a search for lower electronic states, in the DFT code, 19 runs (107 to 117 atoms): 26 to 56 s each on one H100.", "r²SCAN single point, with a search for lower electronic states, in the DFT code (116 atoms): 39 s on one H200.", "PBEsol single point, with a search for lower electronic states, in the DFT code (116 atoms): 24 s on one H200.", "RPBE single point, with a search for lower electronic states, in the DFT code (116 atoms): 19 s on one H200.", "r²SCAN relaxations of forms, paths and saddles in the DFT code, 7 runs (107 to 108 atoms): 246 to 1,518 s each on 16 vCPUs (AMD EPYC, AMD EPYC 9755, Intel Xeon Platinum 8488C)."]}